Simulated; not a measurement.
{"formula": "Sr2Ga7Si", "space_group": "P-4m2", "property": "plasma frequency and Fermi velocity", "method": {"name": "r²SCAN", "program": "The DFT code and BoltzTraP2 26.3.1", "known_error": "In our tests on 28 metals, its plasma frequencies missed the measured ones by 13% in the median and were mostly too high, most of all in the magnets Fe and FeSn, at 1.7 and 2.6 times the measured."}, "notes": ["The sums over the Fermi surface are at 300 K, without spin–orbit coupling. The plasma frequency is Drude's, unscreened. All electrons are taken to have one mean free path λ, which isn't calculated. Correlations that make electrons heavier are left out."], "caution": "Some of these results are doubtful; see the notes after them.", "values": {"plasma_frequency_eV": 5.18, "rms_fermi_velocity_1e5_m_per_s": 9.67, "resistivity_times_mean_free_path_1e-16_ohm_m2": 19.5, "lowest_plasma_frequency_eV": 1.78, "highest_plasma_frequency_eV": 6.21, "resistivity_times_mean_free_path_along_best_axis_1e-16_ohm_m2": 13.9, "resistivity_times_mean_free_path_along_worst_axis_1e-16_ohm_m2": 99.4}, "structure": {"cell": {"a": 4.468, "c": 10.446}, "sites": [["Sr", "2g", 0, 0.5, 0.2522], ["Ga", "1a", 0, 0, 0], ["Ga", "1b", 0.5, 0.5, 0], ["Ga", "1c", 0.5, 0.5, 0.5], ["Ga", "2g", 0, 0.5, 0.6265], ["Ga", "2g", 0, 0.5, 0.8675], ["Si", "1d", 0, 0, 0.5]], "relaxed_in": "r²SCAN", "starting_structure": "a guess, made by putting other elements into a known structure and scaling its cell"}, "ground_state": {"method": "r²SCAN", "program": "dft", "energy_above_hull_meV_per_atom": 44, "magnetic_order": "none"}, "notes_on_the_results": {"notes": ["The plasma frequency is 6.21 eV in the ab plane and 1.78 along c, with a root mean square of 5.18. On their own k-mesh, these sums have 0.23 states per eV and atom at the Fermi level.", "The resistivity times λ is 13.9 × 10⁻¹⁶ Ω m² in the ab plane and 99.4 along c, with a harmonic mean of 19.5.", "A check of the slopes at some points suggests that the interpolation makes the plasma frequency about 3% too low."]}, "run_times": {"this_property": ["r²SCAN single point with band energies (10 atoms, 256 k-points, bands at 50 k-points): 25 s on 4 vCPUs (Intel Xeon).", "r²SCAN single point with band energies, 17 runs (10 atoms, 256 k-points): from 13 s (bands at 105 k-points) to 86 s (bands at 2,325 k-points) on 16 vCPUs (AMD EPYC), summing to 12 min.", "BoltzTraP2, band interpolation and Boltzmann transport, 5 runs (10 atoms): from 9 s (5 bands, 105 irreducible k-points) to 24 s (6 bands, 1,560 irreducible k-points) on 4 vCPUs (Intel Xeon), summing to 74 s.", "BoltzTraP2, band interpolation and Boltzmann transport, 2 runs (10 atoms, 6 bands): 2.4 min (4,158 irreducible k-points) and 16 min (11,625 irreducible k-points) on 32 vCPUs (AMD EPYC).", "Together these used 13 vCPU-hours."]}}